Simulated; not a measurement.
{"property": "ideal tensile strength", "host": "TiN", "host_structure": "rock-salt", "load": "tension along [1 0 0]", "guest": "W on 1 of 8 Ti sites", "cell": "Ti7WN8", "series": ["The ideal strength of rock-salt TiN in tension along [1 0 0], with a guest on 1 of 8 Ti sites", "The ideal strength of rock-salt TiN in tension along [1 0 0], by its share of W on Ti sites"], "definition": "The crystal is stretched along [1 0 0], which is z, with its atoms and the other five stresses relaxed. The x axis is along [0 1 0]. The guests form an ordered, neutral superlattice, whether or not so much would dissolve. Its planes of guests can set the peak, so a random solution's strength may be quite different. The ideal strength is the first peak of the true stress against the engineering strain, along a path that keeps the cell's periodicity and the symmetry that the load leaves. It is an upper bound for a crystal with no defects, and real ones usually fail far below it.", "method": "r²SCAN, PBEsol and RPBE each relaxed the crystal and followed its own path, in VASP 6.6.1 (a patched build), in a cell of 16 atoms with 729 k-points and Methfessel–Paxton smearing of 0.2 eV. All values are from plane waves to 600 eV and the PAW datasets Ti_sv_GW, W_sv_GW and N_GW_new. Stresses were corrected for the basis's Pulay stress. An optimiser of ours relaxed whatever the load's symmetry leaves free, until what was left should change the stress by about 1% or 0.02 GPa, though a point, even the peak, can be some 6% high where the crystal is about to give way. The highest point was then nudged, within that symmetry, and relaxed again more tightly. A fall of under 2% or 0.12 GPa isn't counted as a peak. The peak is the highest calculated point, so its strain can be off by half a step, and its stress can be about 2% low. The runs had no spin, and at the highest stress a start from parallel moments found no lower state. With no load, the cell was also relaxed from a shake, which found nothing over 0.015 eV lower. The pure host that it's compared with was followed in the same supercell, with only the symmetry of the guest's site, so that it too can give way by a soft phonon that those allow. The pure host's path, on its own usual k-mesh, was tested near its highest stress, and further back if it was unstable there. The test took the phonons by finite displacements (Phonopy), at the 16 wavevectors of a supercell of 32 atoms with 216 k-points, and long waves in every direction from the elastic constants under that stress. It misses instabilities at other wavevectors, and any that has healed by that strain. Wavevectors are in the conventional cell's reciprocal vectors. There is no spin–orbit coupling, zero-point motion or temperature.", "known_errors": "Values of this sort haven't been checked against measurements. In a sample of cases, a finer k-mesh with less smearing moved most peaks by under 1%, but several metals' by up to 7%. Where a curve pauses, the mesh can also decide whether that pause counts as the first peak, and so change the value severalfold. Single points in a second code, our DFT code, on the same structures gave most peak stresses within 2%, and all over 1 GPa within 6%. A metal's first slope is less certain than its peak. In tests of a metal with a guest, the finer mesh moved changes from the pure host of under 20% by up to 2 percentage points, so a smaller change means little.", "peak_stress_GPa": {"r2SCAN": 34.0, "PBEsol": 35.2, "RPBE": 28.1}, "strain_at_the_peak_percent": {"r2SCAN": 13.6, "PBEsol": 13.6, "RPBE": 12.5}, "how_the_path_ends": {"r2SCAN, PBEsol and RPBE": "The stress passes through a smooth peak."}, "earlier_instability": "Whether a distortion that the path forbids sets in earlier wasn't tested. In r²SCAN, in the pure host, the path becomes unstable at about 7.6% strain and 28.1 GPa, which is 83% of its highest stress of 34.1 in its own cell, by a soft phonon at q = (0.5, 0, -0.5). So the guest's cell may not reach its peak either.", "pure_host_peak_stress_on_the_same_k_points_GPa": {"r2SCAN": 34.0, "PBEsol": 35.5, "RPBE": 28.3}, "agreement_on_the_change": "Every method is within 2 percentage points of zero.", "unstrained_crystal": {"space_group": "Fm-3m (225)", "conventional_cell_to_which_the_indices_refer_as_a_mean_over_the_supercell": {"r2SCAN": {"a_ang": 4.241}, "PBEsol": {"a_ang": 4.215}, "RPBE": {"a_ang": 4.282}}, "volume_that_the_guest_adds_good_to_about_1_r2SCAN_ang3": 1.0, "structure_r2SCAN": {"cell_ang": [[4.241, 4.241, 0.0], [-4.241, 0.0, 4.241], [0.0, -4.241, 4.241]], "atoms_ang": ["N 2.121 2.121 2.121", "Ti 2.121 0.000 2.121", "N 0.000 -2.097 4.241", "Ti 0.000 2.121 2.121", "N -2.097 0.000 4.241", "Ti -2.121 -2.121 4.241", "N 0.000 0.000 6.338", "Ti 2.121 2.121 0.000", "N 0.000 0.000 2.144", "Ti 0.000 -2.121 2.121", "N 2.097 0.000 4.241", "Ti -2.121 0.000 2.121", "N 0.000 2.097 4.241", "Ti 0.000 0.000 4.241", "N -2.121 -2.121 6.362", "W 0.000 0.000 0.000"]}}, "path_r2SCAN": {"columns": ["strain_percent", "stress_GPa", "energy_meV_per_atom", "volume_change_percent", "strain_along_x_percent", "strain_along_y_percent", "the_Ti–N_bond_that_stretches_most_ang"], "rows": ["0.0 | -0.02 | 0.0 | 0.0 | 0.0 | 0.0 | 2.097", "1.0 | 5.7 | 1.8 | 0.7 | -0.2 | -0.2 | 2.122", "2.5 | 13.0 | 10.2 | 1.6 | -0.4 | -0.4 | 2.159", "5.0 | 22.3 | 36.6 | 3.3 | -0.8 | -0.8 | 2.22", "7.5 | 28.7 | 74.3 | 5.1 | -1.1 | -1.1 | 2.283", "10.0 | 32.3 | 118.8 | 6.8 | -1.5 | -1.5 | 2.35", "12.5 | 33.8 | 166.7 | 8.4 | -1.8 | -1.8 | 2.42", "13.6 | 34.0 | 189.1 | 9.2 | -2.0 | -2.0 | 2.455", "15.0 | 33.8 | 215.3 | 10.1 | -2.2 | -2.2 | 2.491", "17.5 | 32.8 | 262.7 | 11.8 | -2.5 | -2.5 | 2.565"]}, "path_PBEsol_strain_percent_and_stress_GPa": "0.0 0.02; 1.0 6.07; 2.5 13.8; 5.0 23.7; 7.5 30.2; 10.0 33.7; 12.5 35.2; 13.6 35.2; 15.0 35.1; 17.5 34.0", "path_RPBE_strain_percent_and_stress_GPa": "0.0 -0.01; 1.0 5.0; 2.5 11.4; 5.0 19.4; 7.5 24.5; 10.0 27.2; 12.5 28.1; 15.0 27.8; 17.5 26.7", "at_the_highest_stress_r2SCAN": {"space_group": "I4/mmm (139)", "stresses_xx_yy_zz_yz_xz_xy_GPa_tension_positive": [0.02, 0.02, 34.0, 0.0, 0.0, 0.0], "bonds_in_the_cell_with_their_lengths_unstrained_and_here_ang": ["2 Ti–N: 2.10 to 2.45", "12 Ti–N: 2.12 to 2.41", "2 W–N: 2.14 to 2.37", "4 W–N: 2.14 to 2.11", "24 Ti–N: 2.12 to 2.08", "4 Ti–N: 2.10 to 2.05"], "structure": {"cell_ang": [[4.157, 4.157, 0.0], [-4.157, 0.0, 4.82], [0.0, -4.157, 4.82]], "atoms_ang": ["N 2.079 2.079 2.410", "Ti 2.079 0.000 2.410", "N 0.000 -2.051 4.820", "Ti 0.000 2.079 2.410", "N -2.051 0.000 4.820", "Ti -2.079 -2.079 4.820", "N 0.000 0.000 7.275", "Ti 2.079 2.079 0.000", "N 0.000 0.000 2.365", "Ti 0.000 -2.079 2.410", "N 2.051 0.000 4.820", "Ti -2.079 0.000 2.410", "N 0.000 2.051 4.820", "Ti 0.000 0.000 4.820", "N -2.079 -2.079 7.230", "W 0.000 0.000 0.000"]}}, "run_times": ["r²SCAN relaxation of the crystal, in VASP, 2 runs (2 atoms): 29 to 165 s each on 16 vCPUs (AMD EPYC).", "r²SCAN relaxations of the crystal with its guest, in VASP, 2 runs (16 atoms): 2,469 to 3,310 s each on 32 vCPUs (AMD EPYC, Intel Xeon).", "r²SCAN relaxations along the path, in VASP, 7 runs (16 atoms): 751 to 2,646 s each on 32 vCPUs (AMD EPYC, Intel Xeon).", "r²SCAN relaxations along the path, in VASP (2 atoms): 440 s on 16 vCPUs (AMD EPYC).", "r²SCAN phonons and stiffness of the unstrained crystal, in VASP (32 atoms): 1,745 s on 32 vCPUs (AMD EPYC).", "r²SCAN phonons and stiffness of the strained crystal, in VASP, 3 runs (32 atoms): 2,077 to 3,383 s each on 32 vCPUs (AMD EPYC, Intel Xeon).", "r²SCAN relaxation of the crystal, in VASP (16 atoms): 122 s on 32 vCPUs (AMD EPYC).", "r²SCAN single point at the peak, and a trial of moments, in VASP (16 atoms): 1,050 s on 32 vCPUs (AMD EPYC).", "PBEsol relaxation of the crystal, in VASP, 2 runs (16 atoms): 198 to 428 s each on 32 vCPUs (AMD EPYC).", "PBEsol relaxations along the path, in VASP, 5 runs (16 atoms): 1,016 to 1,415 s each on 32 vCPUs (AMD EPYC, Intel Xeon).", "RPBE relaxation of the crystal, in VASP, 2 runs (16 atoms): 113 to 285 s each on 32 vCPUs (AMD EPYC, Intel Xeon).", "RPBE relaxations along the path, in VASP, 4 runs (16 atoms): 800 to 1,544 s each on 32 vCPUs (AMD EPYC, Intel Xeon)."]}